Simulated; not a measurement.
{"material": "amorphous Al₄₉Si₂₉Mg₁₇Ti₅ oxide", "family": "silicate, aluminate and oxynitride glasses", "design": {"Al": 49, "Mg": 17, "Sr": 0, "La": 0, "Y": 0, "Sc": 0, "Ta": 0, "Ti": 5, "nitrogen": 0}, "nominal_atomic_percent": {"Al": 18.96, "Si": 11.22, "Mg": 6.58, "Ti": 1.93, "O": 61.31}, "method": "One small cell of this glass, which a learned potential quenched from the melt. r²SCAN in the DFT code relaxed the atoms without spin, in a cell whose volume the potential had set, and HSE06 was run on the result. A gap lies between a cell's highest filled and lowest empty levels at Γ, so tail and defect states count. The formation energy is from the elements' crystals and O₂ and N₂ molecules, with no correction. The quench is many orders of magnitude faster than any real melt's, and the glass has no hydrogen or pores, so a deposited film may be denser or lighter. This composition may crystallise or unmix when it is really melted.", "check_against_measurements": "None of these values has been checked against measurements.", "atoms_in_the_cell": {"Al": 14, "Mg": 5, "O": 48, "Si": 9, "Ti": 2}, "shows_crystalline_order": false, "formation_energy_ev_per_atom": -3.029, "r2scan_gap_ev": 3.094, "hse06_gap_ev": 4.453, "relaxation": {"converged": true, "steps": 8, "energy_change_ev": -0.102, "largest_force_left_ev_per_angstrom": 0.017}, "structure_from_the_learned_potential": {"cubic_cell_side_angstrom": 9.994, "positions_angstrom": {"Al": [[5.655, 0.256, 6.154], [0.847, 2.914, 9.723], [3.218, 2.658, 6.452], [5.253, 2.452, 8.277], [1.484, 5.62, 6.549], [7.966, 6.194, 2.076], [1.052, 7.746, 8.11], [0.419, 5.616, 9.538], [1.329, 8.157, 1.374], [5.285, 6.06, 3.465], [8.508, 8.841, 6.127], [3.28, 4.896, 8.627], [6.119, 0.749, 2.815], [5.823, 6.26, 9.517]], "Mg": [[0.427, 2.866, 5.77], [8.302, 5.775, 7.111], [8.623, 1.495, 4.143], [3.949, 8.04, 8.152], [3.412, 1.093, 0.78]], "O": [[7.029, 5.631, 3.612], [2.631, 6.405, 7.733], [2.855, 2.337, 2.446], [7.93, 3.201, 3.621], [7.359, 0.032, 6.957], [5.384, 6.59, 7.793], [0.88, 7.332, 9.834], [4.689, 7.421, 2.582], [4.942, 7.829, 9.937], [7.849, 0.523, 2.522], [0.175, 9.255, 2.045], [0.484, 2.815, 1.4], [1.613, 4.333, 3.35], [8.833, 1.845, 6.078], [5.984, 0.495, 4.508], [7.952, 7.89, 2.24], [0.551, 2.049, 3.969], [6.482, 5.731, 1.153], [5.099, 9.929, 1.639], [1.909, 1.55, 9.356], [1.492, 6.783, 2.396], [1.241, 6.353, 5.021], [0.164, 6.143, 7.735], [4.093, 3.668, 7.672], [7.427, 7.386, 6.284], [5.108, 6.363, 5.162], [5.011, 8.659, 6.512], [9.019, 5.51, 0.712], [9.948, 8.823, 7.179], [3.869, 2.872, 4.852], [4.489, 4.575, 2.78], [9.454, 3.843, 9.017], [1.831, 1.47, 6.563], [8.822, 4.651, 5.673], [8.891, 9.233, 4.451], [7.32, 5.361, 8.753], [7.233, 3.356, 0.61], [4.608, 1.347, 7.046], [6.986, 2.394, 8.034], [5.395, 2.374, 2.564], [1.838, 3.954, 6.526], [4.792, 2.401, 9.986], [1.805, 4.482, 9.539], [4.537, 5.039, 9.853], [2.272, 9.042, 8.19], [9.337, 5.569, 3.291], [2.886, 8.977, 1.155], [9.416, 1.187, 8.48]], "Si": [[8.128, 4.404, 9.8], [8.751, 9.157, 2.782], [4.106, 3.055, 3.324], [0.985, 5.82, 3.535], [8.228, 4.622, 4.19], [8.148, 1.453, 7.467], [5.758, 7.2, 6.343], [4.445, 8.448, 1.391], [1.259, 2.833, 2.782]], "Ti": [[1.163, 0.533, 7.928], [5.514, 3.819, 1.063]]}}, "structure_relaxed_by_dft": {"cubic_cell_side_angstrom": 9.994, "positions_angstrom": {"Al": [[5.614, 0.233, 6.123], [0.858, 2.921, 9.778], [3.197, 2.66, 6.448], [5.241, 2.432, 8.266], [1.52, 5.631, 6.544], [7.969, 6.211, 2.075], [0.999, 7.768, 8.123], [0.442, 5.624, 9.559], [1.338, 8.165, 1.404], [5.285, 6.063, 3.466], [8.483, 8.838, 6.109], [3.297, 4.887, 8.638], [6.125, 0.729, 2.8], [5.834, 6.253, 9.523]], "Mg": [[0.374, 2.911, 5.764], [8.32, 5.759, 7.095], [8.653, 1.529, 4.092], [3.929, 8.028, 8.135], [3.41, 1.074, 0.835]], "O": [[7.041, 5.655, 3.616], [2.659, 6.384, 7.749], [2.87, 2.357, 2.453], [7.986, 3.237, 3.562], [7.323, 0.034, 6.912], [5.374, 6.56, 7.798], [0.866, 7.35, 9.853], [4.704, 7.442, 2.598], [4.929, 7.817, 9.934], [7.854, 0.529, 2.515], [0.192, 9.271, 2.07], [0.487, 2.838, 1.45], [1.621, 4.349, 3.405], [8.784, 1.876, 6.029], [5.932, 0.475, 4.479], [7.951, 7.906, 2.193], [0.593, 2.052, 3.998], [6.486, 5.727, 1.151], [5.103, 9.924, 1.611], [1.887, 1.536, 9.398], [1.544, 6.777, 2.398], [1.251, 6.396, 5.037], [0.184, 6.134, 7.75], [4.076, 3.647, 7.676], [7.414, 7.364, 6.281], [5.095, 6.322, 5.177], [4.997, 8.628, 6.506], [9.022, 5.511, 0.714], [9.904, 8.81, 7.179], [3.888, 2.872, 4.863], [4.51, 4.565, 2.783], [9.471, 3.835, 9.039], [1.796, 1.481, 6.604], [8.852, 4.646, 5.657], [8.851, 9.23, 4.44], [7.341, 5.36, 8.746], [7.234, 3.345, 0.595], [4.582, 1.317, 7.056], [6.965, 2.393, 8.005], [5.41, 2.373, 2.561], [1.834, 3.959, 6.495], [4.79, 2.395, 9.993], [1.821, 4.478, 9.561], [4.579, 5.001, 9.845], [2.236, 9.039, 8.195], [9.358, 5.612, 3.289], [2.893, 8.981, 1.153], [9.386, 1.165, 8.422]], "Si": [[8.141, 4.407, 9.8], [8.744, 9.161, 2.778], [4.127, 3.053, 3.335], [1.004, 5.845, 3.547], [8.245, 4.646, 4.169], [8.122, 1.442, 7.413], [5.746, 7.178, 6.346], [4.449, 8.442, 1.391], [1.284, 2.859, 2.821]], "Ti": [[1.146, 0.546, 7.946], [5.527, 3.793, 1.066]]}}, "run_times": ["a learned potential's quench at 7 K/ps in LAMMPS, 4 melts to a run, 4 runs (400 to 401 atoms): 4,846 to 5,487 s each on 4 vCPUs (AMD EPYC).", "a learned potential's quench of 6 small cells in LAMMPS (83 atoms): 226 s on 4 vCPUs (AMD EPYC).", "r²SCAN relaxation, 6 runs (78 to 83 atoms): 17 to 71 s each on 16 vCPUs (AMD EPYC, Intel Xeon).", "r²SCAN single point, 6 runs (78 to 83 atoms): 6 to 22 s each on 16 vCPUs (AMD EPYC, Intel Xeon).", "HSE06 single point, 6 runs (78 to 83 atoms): 13 to 28 s each on 16 vCPUs (AMD EPYC, Intel Xeon)."]}